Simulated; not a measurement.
{"kind": "a ferroelectric domain wall in a random alloy", "material": "Zr₀.₉₄₄Si₀.₀₅₆O₂", "phase": "the polar orthorhombic phase (Pca2₁), with its long axis a, its polar and spacer layers of oxygen stacked along b, and its polar axis c. Its non-polar parent is taken as the cubic fluorite", "condition": "on its own relaxed lattice", "wall": "180° wall on (010), with the tetragonal pattern kept and the polar layers in register", "domains": "B is A under the operation (−a,b,−c) about a cation's site of the cubic fluorite. The tetragonal pattern is the oxygen columns' alternating shift along a.", "route": "As the wall moves, each oxygen stays within its own tetrahedron of cations.", "method": "Plane-wave PAW DFT at 0 K, with no applied field and no zero-point energy, in the DFT code, whose builds are named with the runs below. The main method is r²SCAN+rVV10, on whose forces the structures were relaxed. The periodic cell has 216 sites and two walls, and is 45 Å long. It holds one random arrangement (number 1), with the guests spread evenly over the planes, and its lattice is the single domain's, relaxed in the host's shape. The wall's energy is the mean of four walls, from two cells in which the domains have changed places, so that the alloy's local preference for either domain cancels. One wall was then put at four places, 5.0 Å apart, which climbing elastic bands join. The learned potential PET-MAD proposed starts and steps. It relaxed 6 shaken copies of each single domain, 11 of each place of the wall and several starting paths for each band, and DFT tried the lowest. A copy of a single domain in which a row had reversed wasn't counted, though in a rich alloy one can be lower. The values in r²SCAN, PBEsol, LDA and HSE06 are single points on the main method's structures, stretched as each one's lattice of the pure host is, which tend to agree better than separate relaxations would. At this wall the LDA can favour the form halfway through a step, where it usually has no point. So its barriers, which count from a band's ends, can lie far under its highest climbs, as they did by 21 to 69% in three alloys that are rich in Zr. In a rich alloy the pure host's stretch leaves the other methods under stress. The DFT code's energies are on a shifted 2×2×1 k-mesh, at a cutoff of 540 eV (510 in HSE06). Its search for lower electronic states was on for each of those points, which were closed shells, without spin.", "no_result": "The walls didn't stay flat and in place: 9 rows reversed as the two cells relaxed.", "run_times": ["r²SCAN+rVV10 relaxation of the unit cell, with starts or steps proposed by the learned potential PET-MAD, and its Berry phases (12 atoms): 42 s on 8 vCPUs (AMD EPYC).", "r²SCAN+rVV10 relaxations and elastic bands of a clean wall in the DFT code, with starts or steps proposed by the learned potential PET-MAD and a rough term for long-range fields (108 atoms): 2,307 s on 16 vCPUs (AMD EPYC).", "r²SCAN+rVV10 single points, with a search for lower electronic states, 2 runs (108 to 216 atoms): 869 to 2,148 s each on 16 vCPUs (AMD EPYC, Intel Xeon).", "r²SCAN+rVV10 relaxations of the alloy's two single domains, in the DFT code, with starts or steps proposed by the learned potential PET-MAD (216 atoms): 987 s on 16 vCPUs (Intel Xeon).", "r²SCAN+rVV10 relaxations of the alloy with the wall at one place, in the DFT code, with starts or steps proposed by the learned potential PET-MAD, 5 runs (216 atoms): 343 to 1,039 s each on 16 vCPUs (AMD EPYC, Intel Xeon).", "r²SCAN+rVV10 elastic bands of one step of the wall, in the DFT code, with starts or steps proposed by the learned potential PET-MAD, 2 runs (216 atoms): 2,178 to 4,760 s each on 16 vCPUs (AMD EPYC).", "r²SCAN relaxation of the unit cell, with starts or steps proposed by the learned potential PET-MAD, and its Berry phases (12 atoms): 49 s on 8 vCPUs (AMD EPYC).", "r²SCAN single points, with a search for lower electronic states (216 atoms): 1,377 s on 16 vCPUs (AMD EPYC).", "PBEsol relaxation of the unit cell, with starts or steps proposed by the learned potential PET-MAD, and its Berry phases (12 atoms): 51 s on 8 vCPUs (AMD EPYC).", "PBEsol single points, with a search for lower electronic states (216 atoms): 687 s on 16 vCPUs (Intel Xeon).", "LDA relaxation of the unit cell, with starts or steps proposed by the learned potential PET-MAD, and its Berry phases (12 atoms): 42 s on 8 vCPUs (AMD EPYC).", "LDA single points, with a search for lower electronic states (216 atoms): 722 s on 16 vCPUs (Intel Xeon).", "HSE06 relaxation of the unit cell, with starts or steps proposed by the learned potential PET-MAD (12 atoms): 51 s on 8 vCPUs (AMD EPYC).", "HSE06 single points, with a search for lower electronic states (216 atoms): 184 s on one H100."]}